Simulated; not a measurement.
{"series": "Wet etching of B(OH)₂–OSi(OH)₃ by F⁻", "what_changes": "the number of explicit waters", "about": "These values are gathered from the members' own records, and the series may have further members that aren't given here. A pair of members is compared in the methods that have both. The methods disagree on it if two put it in opposite orders, each by more than any stated margin, and it's otherwise too close to tell if one is within that margin. Signs are counted likewise. A percentage is null where the mean size is within the margin. Agreement between methods doesn't show that they're right.", "quantities": [{"quantity": "the free-energy barrier at 25 °C, in kJ/mol, as the largest rise from the separate reactants, their complex or an intermediate", "methods_and_checks": ["Each cluster is a free molecule, whose name gives the bond that breaks after a dash, or as atoms 1 and 2 of its SMILES, and one step's rate isn't a film's etch rate. The functionals' values are def2-TZVPD single points by PySCF 2.15.1, in SMD water unless another continuum is named, on B3LYP-D4's structures, which a learned potential proposed, and with B3LYP-D4's vibrations. Any CCSD(T) is Psi4 1.11's DLPNO, with MP2's correction to the basis limit and ωB97M-V's solvation. The separate reactants are the cluster alone, and the etchant with its waters, each at 1 mol/L but for water, which is pure. Every method's barrier is along the path whose top is the lowest found by ωB97M-V, though it may start from a minimum beside that path, and every method's highest free energy is on that same path, which needn't be the lowest by the other methods. These calculations missed their check against measurements. ωB97M-V's barriers are 13 kJ/mol (17%) off on average for molecules in water, and order 49 of 53 clearly different pairs rightly, but its differences are about as far off as the measured ones are large. Against films' etch rates it's 27 kJ/mol (30%) off for Si, Ge and their compounds, and 44 (54%) too low for metals' oxides. It orders only 24 of 35 clear pairs of films rightly, and wrongly makes nitride faster than silica in dilute HF, and Ge slower than Si in H₂O₂.", {"for": ["no further water molecules", "1 further water molecule"], "about": "The continuum alone hydrates a small ion too weakly, so with few waters the separate reactants lie too high, by tens of kJ/mol where there are none, and the levels above them are too low. The barrier can still be much higher, with so little water to carry a proton or hydrate the group that leaves."}], "members": [{"member": "no further water molecules", "note": "Associative.", "ωB97M-V": 82.4, "PBE0-D3(BJ)": 85.1, "r²SCAN-D4": 80.3, "LC-ωPBE-D3(BJ)": 90.6, "CCSD(T)": 83.0, "ωB97M-V in C-PCM": 91.8}, {"member": "1 further water molecule", "note": "Associative.", "ωB97M-V": 76.8, "PBE0-D3(BJ)": 81.4, "r²SCAN-D4": 75.5, "LC-ωPBE-D3(BJ)": 84.3, "CCSD(T)": 78.8, "ωB97M-V in C-PCM": 83.3}, {"member": "2 further water molecules", "note": "Associative.", "ωB97M-V": 71.1, "PBE0-D3(BJ)": 74.5, "r²SCAN-D4": 68.1, "LC-ωPBE-D3(BJ)": 77.7, "CCSD(T)": 73.8, "ωB97M-V in C-PCM": 77.5}, {"member": "3 further water molecules", "note": "Associative.", "ωB97M-V": 63.6, "PBE0-D3(BJ)": 65.1, "r²SCAN-D4": 58.5, "LC-ωPBE-D3(BJ)": 74.7, "CCSD(T)": 68.4, "ωB97M-V in C-PCM": 65.2}, {"member": "4 further water molecules", "note": "Associative.", "ωB97M-V": 69.5, "PBE0-D3(BJ)": 68.2, "r²SCAN-D4": 58.7, "LC-ωPBE-D3(BJ)": 80.1, "ωB97M-V in C-PCM": 62.0}, {"member": "6 further water molecules", "note": "Associative.", "ωB97M-V": 65.6, "PBE0-D3(BJ)": 60.1, "r²SCAN-D4": 51.5, "LC-ωPBE-D3(BJ)": 76.5, "ωB97M-V in C-PCM": 57.3}], "agreement": {"margin": 4.0, "all methods": {"on_each_member's_sign": {"agree": 6, "disagree": 0}, "on_each_pair's_order": {"agree": 8, "disagree": 0, "too_close_to_tell": 7}}, "PBE0-D3(BJ) against ωB97M-V": {"on_each_member's_sign": {"agree": 6, "disagree": 0}, "on_each_pair's_order": {"agree": 10, "disagree": 0, "too_close_to_tell": 5}, "mean_difference": 0.9, "mean_absolute_difference_as_percent_of_the_mean_size": 4.4, "mean_absolute_difference_in_changes_between_members_as_percent_of_their_mean_size": 50.9}, "r²SCAN-D4 against ωB97M-V": {"on_each_member's_sign": {"agree": 6, "disagree": 0}, "on_each_pair's_order": {"agree": 11, "disagree": 0, "too_close_to_tell": 4}, "mean_difference": -6.07, "mean_absolute_difference_as_percent_of_the_mean_size": 8.5, "mean_absolute_difference_in_changes_between_members_as_percent_of_their_mean_size": 71.4}, "LC-ωPBE-D3(BJ) against ωB97M-V": {"on_each_member's_sign": {"agree": 6, "disagree": 0}, "on_each_pair's_order": {"agree": 10, "disagree": 0, "too_close_to_tell": 5}, "mean_difference": 9.15, "mean_absolute_difference_as_percent_of_the_mean_size": 12.8, "mean_absolute_difference_in_changes_between_members_as_percent_of_their_mean_size": 27.2}, "ωB97M-V in C-PCM against ωB97M-V": {"on_each_member's_sign": {"agree": 6, "disagree": 0}, "on_each_pair's_order": {"agree": 11, "disagree": 0, "too_close_to_tell": 4}, "mean_difference": 1.35, "mean_absolute_difference_as_percent_of_the_mean_size": 9.3, "mean_absolute_difference_in_changes_between_members_as_percent_of_their_mean_size": 104.7}, "CCSD(T) against ωB97M-V": {"on_each_member's_sign": {"agree": 4, "disagree": 0}, "on_each_pair's_order": {"agree": 6, "disagree": 0}, "mean_difference": 2.53, "mean_absolute_difference_as_percent_of_the_mean_size": 3.4, "mean_absolute_difference_in_changes_between_members_as_percent_of_their_mean_size": 21.4}}}, {"quantity": "the path's highest free energy above the separate reactants at 25 °C, in kJ/mol", "methods_and_checks": ["Each cluster is a free molecule, whose name gives the bond that breaks after a dash, or as atoms 1 and 2 of its SMILES, and one step's rate isn't a film's etch rate. The functionals' values are def2-TZVPD single points by PySCF 2.15.1, in SMD water unless another continuum is named, on B3LYP-D4's structures, which a learned potential proposed, and with B3LYP-D4's vibrations. Any CCSD(T) is Psi4 1.11's DLPNO, with MP2's correction to the basis limit and ωB97M-V's solvation. The separate reactants are the cluster alone, and the etchant with its waters, each at 1 mol/L but for water, which is pure. Every method's barrier is along the path whose top is the lowest found by ωB97M-V, though it may start from a minimum beside that path, and every method's highest free energy is on that same path, which needn't be the lowest by the other methods. These calculations missed their check against measurements. ωB97M-V's barriers are 13 kJ/mol (17%) off on average for molecules in water, and order 49 of 53 clearly different pairs rightly, but its differences are about as far off as the measured ones are large. Against films' etch rates it's 27 kJ/mol (30%) off for Si, Ge and their compounds, and 44 (54%) too low for metals' oxides. It orders only 24 of 35 clear pairs of films rightly, and wrongly makes nitride faster than silica in dilute HF, and Ge slower than Si in H₂O₂.", {"for": ["no further water molecules", "1 further water molecule"], "about": "The continuum alone hydrates a small ion too weakly, so with few waters the separate reactants lie too high, by tens of kJ/mol where there are none, and the levels above them are too low. The barrier can still be much higher, with so little water to carry a proton or hydrate the group that leaves."}], "members": [{"member": "no further water molecules", "ωB97M-V": 13.3, "PBE0-D3(BJ)": 17.2, "r²SCAN-D4": 5.3, "LC-ωPBE-D3(BJ)": 26.3, "CCSD(T)": 9.9, "ωB97M-V in C-PCM": 28.0}, {"member": "1 further water molecule", "ωB97M-V": 41.0, "PBE0-D3(BJ)": 45.6, "r²SCAN-D4": 33.7, "LC-ωPBE-D3(BJ)": 54.1, "CCSD(T)": 41.3, "ωB97M-V in C-PCM": 45.0}, {"member": "2 further water molecules", "ωB97M-V": 57.0, "PBE0-D3(BJ)": 59.8, "r²SCAN-D4": 49.2, "LC-ωPBE-D3(BJ)": 69.1, "CCSD(T)": 59.8, "ωB97M-V in C-PCM": 57.8}, {"member": "3 further water molecules", "ωB97M-V": 63.3, "PBE0-D3(BJ)": 64.9, "r²SCAN-D4": 53.9, "LC-ωPBE-D3(BJ)": 74.7, "CCSD(T)": 68.4, "ωB97M-V in C-PCM": 55.1}, {"member": "4 further water molecules", "ωB97M-V": 69.5, "PBE0-D3(BJ)": 68.2, "r²SCAN-D4": 58.0, "LC-ωPBE-D3(BJ)": 80.1, "ωB97M-V in C-PCM": 58.2}, {"member": "6 further water molecules", "ωB97M-V": 65.6, "PBE0-D3(BJ)": 60.1, "r²SCAN-D4": 51.5, "LC-ωPBE-D3(BJ)": 76.5, "ωB97M-V in C-PCM": 49.7}], "agreement": {"margin": 4.0, "all methods": {"on_each_member's_sign": {"agree": 6, "disagree": 0}, "on_each_pair's_order": {"agree": 9, "disagree": 1, "too_close_to_tell": 5}}, "PBE0-D3(BJ) against ωB97M-V": {"on_each_member's_sign": {"agree": 6, "disagree": 0}, "on_each_pair's_order": {"agree": 11, "disagree": 0, "too_close_to_tell": 4}, "mean_difference": 1.02, "mean_absolute_difference_as_percent_of_the_mean_size": 6.4, "mean_absolute_difference_in_changes_between_members_as_percent_of_their_mean_size": 18.6}, "r²SCAN-D4 against ωB97M-V": {"on_each_member's_sign": {"agree": 6, "disagree": 0}, "on_each_pair's_order": {"agree": 12, "disagree": 0, "too_close_to_tell": 3}, "mean_difference": -9.68, "mean_absolute_difference_as_percent_of_the_mean_size": 18.8, "mean_absolute_difference_in_changes_between_members_as_percent_of_their_mean_size": 12.9}, "LC-ωPBE-D3(BJ) against ωB97M-V": {"on_each_member's_sign": {"agree": 6, "disagree": 0}, "on_each_pair's_order": {"agree": 13, "disagree": 0, "too_close_to_tell": 2}, "mean_difference": 11.8, "mean_absolute_difference_as_percent_of_the_mean_size": 23.0, "mean_absolute_difference_in_changes_between_members_as_percent_of_their_mean_size": 5.4}, "ωB97M-V in C-PCM against ωB97M-V": {"on_each_member's_sign": {"agree": 6, "disagree": 0}, "on_each_pair's_order": {"agree": 9, "disagree": 1, "too_close_to_tell": 5}, "mean_difference": -2.65, "mean_absolute_difference_as_percent_of_the_mean_size": 17.7, "mean_absolute_difference_in_changes_between_members_as_percent_of_their_mean_size": 57.6}, "CCSD(T) against ωB97M-V": {"on_each_member's_sign": {"agree": 4, "disagree": 0}, "on_each_pair's_order": {"agree": 6, "disagree": 0}, "mean_difference": 1.2, "mean_absolute_difference_as_percent_of_the_mean_size": 6.6, "mean_absolute_difference_in_changes_between_members_as_percent_of_their_mean_size": 16.9}}}]}